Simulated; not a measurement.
{"material": "P6₃/mmc AuSn(10-11) on Pnma Ca₂Ge(100)", "family": "metals on semiconductors and insulators", "design": {"substrate": "Ca2Ge", "film": "AuSn", "fit": 1}, "method": "One abrupt interface between two stoichiometric slabs in vacuum, at 0 K, with the film strained to the substrate. Indices are on the axes of each space group's standard setting. Each crystal was relaxed beforehand in r²SCAN+rVV10 in VASP. The learned potential PET-MAD ranked its faces and endings, and with D3 chose the arrangement, and but for magnetic metals and some other magnets set the film's thinning and inner displacements and each slab's far face, which DFT holds as they are. r²SCAN+rVV10 in our DFT code (PAW, 480 eV, dipole correction) relaxed up to 6 Å on each side of the interface, and the same atoms of each slab alone, for up to three pairs of endings. The values are those of the pair with the highest work of separation less the cost of its two cuts, which is the potential's less what the bare slabs gain in DFT. That pair's bare film is then compared, by its shape, with a table, made once beforehand, of the substrates that this library's calculations relaxed for the same cut of its face. Here the most like of them lies clearly above the lowest in a cell that tiles this one, of those with no more paired anions. So the film is also started from that lowest slab, strained to fit, and relaxed and run in the same way as the search's. It ends 0.06 J/m² lower, so the work of separation, the film's bare levels and the dipole are that film's. Band edges are those of the unstrained bulk crystals in HSE06, plus any spin–orbit shift, lined up by the atoms' potentials in each slab's middle, and followed to the interface along any field there. The spin–orbit shifts of Ca₂Ge are from r²SCAN in VASP.", "check_against_measurements": {"summary": "The barriers were compared with published measurements on 249 pairs, whatever face was measured and with a pair's two barriers related by its measured gap, and were 0.45 eV off for electrons and 0.53 for holes (root mean square), with the largest misses on wide gaps. Their differences between two substrates under one metal beat predicting none, though for electrons only narrowly without the gaps of over 5 eV, but those between two metals on one substrate didn't: they were 0.44 eV off against 0.38, though 70% of those measured at 0.2 eV or more had the right sign. The works were compared with those of 62 pairs, mostly from liquid drops on ceramics or glass and then raised by 28% (the median by which the solid metals' calculated surface energies exceed their liquids' measured surface tensions), and were 0.76 J/m² too high on average, most of all on nitrides, SiC and diamond, and their differences were worse than predicting none (1.04 against 0.54 J/m²). The dipole is unchecked. Where two metals' barriers were calculated to differ by 0.65 eV or more, the measured difference was typically a third of that, so a ranking of metals is the calculation's, and may not hold in real contacts. The 25 electron barriers that were calculated at 0.6 eV or less, with 1.5 eV or more for holes, were 0.5 eV too low on average. About a fifth of the library was added after this comparison: most of its magnets, ordered alloys and semimetals, every crystal of over 24 atoms, and those with Pr, Nd or a noble gas. Eleven electron barriers with those metals, seven of them Cr's, were then 0.77 eV off, or 0.43 without Cr on BN, which was 2.2 eV too low. Three more were stopped unfinished.", "properties": {"electron barrier": {"bar": "missed, with an error in a change of substrate of 0.63 eV, against a bar of 0.40 and 1.31 for predicting no change", "least_change_taken_as_resolved": "0.65 eV"}, "hole barrier": {"bar": "missed, with an error in a change of substrate of 0.80 eV, against a bar of 0.40 and 1.71 for predicting no change", "least_change_taken_as_resolved": "0.8 eV"}}, "failed": {"a barrier's change between two metals on one substrate": "an error of 0.44 eV, against a bar of 0.40 and 0.38 for predicting no change", "work of separation": "an error in a change of 1.04 J/m², against a bar of 0.45 and 0.54 for predicting no change"}}, "known_limit": "Against measurements of liquid metals on crystals with a gap, this method's works of separation did worse than predicting no change. They are those of ideal, clean faces, and can be many times the measured ones, above all on diamond, SiC and nitrides.", "warnings": ["Nothing tests how far the two crystals would react in time, or whether this interface could be grown. Other faces, endings or oxygen contents can give very different values."], "caution": "Some of these results are doubtful; see the notes after them.", "substrate": {"formula": "Ca2Ge", "space_group": "Pnma", "lattice_lengths_A": [7.615, 4.823, 8.999], "face": "(100)", "cells_in_the_ending": 1, "outer_planes_before_relaxing": "Ca, Ca at 1.0 Å, Ge₂ at 1.8 Å, Ca at 2.5 Å (the cut goes through a plane of Ca₂, and leaves it partly filled, with Ca)", "on_the_relaxed_bare_face": "each element's outermost atom lies at a depth of 0.0 Å for Ca and 1.1 Å for Ge", "hse06_gap_eV": 0.69, "r2scan_rvv10_gap_without_spin_orbit_coupling_eV": 0.56, "spin_orbit_coupling_included": true, "bare_ionisation_energy_eV": 2.42, "bare_electron_affinity_eV": 1.73}, "film": {"formula": "AuSn", "space_group": "P6_3/mmc", "lattice_lengths_A": [4.334, 4.334, 5.586], "face": "(10-11)", "cells_in_the_ending": 1, "outer_planes_before_relaxing": "Au, AuSn at 1.4 Å, Sn at 1.8 Å", "on_the_relaxed_bare_face": "each element's outermost atom lies at a depth of 0.0 Å for Sn and 0.7 Å for Au", "note": "The lattice lengths are the unstrained crystal's, and the bare levels the strained film's.", "bare_work_function_eV": 4.33}, "fit": "3 cells of AuSn(10-11) on 2 of Ca₂Ge(100), with [01-1-1] along [001], in 86.8 Å² and 120 atoms; the film is strained by +3.5% and −4.2% in the plane and +0.7% along its normal", "values": {"electron_barrier_eV": 0.53, "hole_barrier_eV": 0.17, "work_of_separation_J_per_m2": 1.85, "shortest_distance_across_A": 2.52, "interface_dipole_eV": 2.07}, "standard_errors": {}, "definitions": {"electron_barrier_eV": "The substrate's conduction edge less the Fermi level.", "hole_barrier_eV": "The Fermi level less the substrate's valence edge.", "work_of_separation_J_per_m2": "The energy to part the interface into two relaxed slabs, with the film still strained.", "shortest_distance_across_A": "The shortest distance between an atom of the substrate and one of the film.", "interface_dipole_eV": "How far joining raises the film's levels against the substrate's, from where a common vacuum level puts them."}, "search": ["the learned potential PET-MAD, with D3's dispersion, relaxed 32 placings of 2 pairs of endings, and has a work of separation of 1.98 J/m² for this one, against its own bare slabs", "Ca₂Ge ends, before relaxing and in one cell of its face, in Ca, Ca at 1.0 Å, Ge₂ at 1.8 Å, Ca at 2.5 Å (the cut goes through a plane of Ca₂, and leaves it partly filled, with Ca)", "AuSn ends, before relaxing and in one cell of its face, in Au, AuSn at 1.4 Å, Sn at 1.8 Å"], "other_endings": ["with AuSn ending in AuSn, Sn at 0.5 Å, Au at 1.8 Å, the search's own cells rank 0.40 J/m² behind in the same DFT, and that pair was taken no further"], "bonding": "shortest distance across 2.52 Å (Au–Ge, the film's atom first); contacts within 1.17 times their covalent radii and 0.7 Å of both atoms' shortest: Au–Ge 3.5 per nm² at 2.52–2.61 Å, Sn–Ge 2.3 per nm² at 2.72–2.90 Å, Au–Ca 13.8 per nm² at 2.92–3.28 Å, Sn–Ca 10.4 per nm² at 3.14–3.44 Å", "structure": {"cell_A": [[0.0, 8.999, 0.0], [-9.646, 0.0, 0.0], [0.0, 0.0, 48.0]], "symbols": "Ca Ca Ge Ge Ca Ca Ca Ca Ge Ge Ca Ca Ca Ca Ge Ge Ca Ca Ca Ca Ge Ge Ca Ca Ca Ca Ge Ge Ca Ca Ca Ca Ge Ge Ca Ca Ca Ca Ge Ge Ca Ca Ca Ca Ge Ge Ca Ca Ca Ca Ge Ge Ca Ca Ca Ca Ge Ge Ca Ca Ca Ca Ge Ge Ca Ca Ca Ca Ge Ge Ca Ca Sn Au Sn Au Sn Au Sn Au Sn Au Sn Au Sn Au Sn Au Sn Au Sn Au Sn Au Sn Au Sn Au Sn Au Sn Au Sn Au Sn Au Sn Au Sn Au Sn Au Sn Au Sn Au Sn Au Sn Au", "substrate_atoms": 72, "positions_from_the_learned_potential_A": [[-3.62, 7.31, 7.1], [-3.62, 3.65, 7.58], [-1.21, 5.56, 8.2], [-3.62, 0.96, 8.67], [-1.2, 8.48, 9.3], [-1.2, 2.9, 10.18], [-3.62, 6.12, 10.55], [-3.62, 0.69, 11.64], [-1.21, 8.07, 12.29], [-3.62, 3.57, 12.34], [-1.21, 5.19, 13.05], [-1.21, 1.6, 14.08], [-3.62, 7.39, 14.36], [-3.62, 3.81, 15.4], [-1.21, 5.43, 16.1], [-3.62, 0.93, 16.15], [-1.21, 8.31, 16.85], [-1.21, 2.89, 17.89], [-3.62, 6.1, 18.17], [-3.62, 0.69, 19.2], [-1.21, 8.07, 19.91], [-3.62, 3.57, 19.96], [-1.21, 5.19, 20.66], [-1.21, 1.6, 21.7], [-3.62, 7.39, 21.98], [-3.62, 3.81, 23.01], [-1.21, 5.43, 23.71], [-3.63, 0.94, 23.87], [-1.21, 8.31, 24.32], [-1.32, 2.92, 25.55], [-3.59, 6.12, 25.83], [-3.61, 0.58, 27.17], [-1.11, 8.02, 27.25], [-3.65, 3.56, 27.41], [-1.27, 5.2, 28.61], [-0.79, 1.57, 29.31], [-8.44, 7.31, 7.1], [-8.44, 3.65, 7.58], [-6.03, 5.56, 8.2], [-8.44, 0.96, 8.67], [-6.03, 8.48, 9.3], [-6.03, 2.9, 10.18], [-8.44, 6.12, 10.55], [-8.44, 0.69, 11.64], [-6.03, 8.07, 12.29], [-8.44, 3.57, 12.34], [-6.03, 5.19, 13.05], [-6.03, 1.6, 14.08], [-8.44, 7.39, 14.36], [-8.44, 3.81, 15.4], [-6.03, 5.43, 16.1], [-8.44, 0.93, 16.15], [-6.03, 8.31, 16.85], [-6.03, 2.89, 17.89], [-8.44, 6.1, 18.17], [-8.44, 0.69, 19.2], [-6.03, 8.07, 19.91], [-8.44, 3.57, 19.96], [-6.03, 5.19, 20.66], [-6.03, 1.6, 21.7], [-8.44, 7.39, 21.98], [-8.44, 3.81, 23.01], [-6.03, 5.43, 23.71], [-8.42, 0.92, 23.58], [-6.02, 8.31, 24.4], [-5.94, 2.95, 25.55], [-8.46, 6.04, 25.87], [-8.48, 0.69, 26.45], [-6.2, 8.0, 27.43], [-8.46, 3.45, 27.51], [-5.89, 5.22, 28.7], [-6.55, 1.58, 29.17], [-7.07, 7.88, 40.9], [-6.7, 1.81, 40.56], [-9.4, 1.46, 40.53], [-5.02, 8.89, 39.18], [-6.94, 1.43, 37.78], [-0.15, 1.22, 37.61], [-9.44, 4.01, 37.42], [-8.16, 8.55, 36.03], [-0.34, 1.2, 34.63], [-6.42, 6.98, 34.52], [-6.27, 0.8, 34.44], [-8.15, 2.37, 32.76], [-6.74, 6.8, 31.69], [-5.95, 0.51, 31.82], [-8.65, 7.65, 28.96], [-4.73, 7.97, 29.59], [-0.64, 4.88, 40.9], [-0.27, 7.81, 40.56], [-2.97, 7.46, 40.53], [-8.24, 5.89, 39.18], [-0.51, 7.42, 37.78], [-3.36, 7.21, 37.61], [-3.01, 1.01, 37.42], [-1.73, 5.55, 36.03], [-3.51, 7.29, 34.69], [-9.59, 4.01, 34.55], [-9.31, 6.75, 34.15], [-1.44, 8.4, 32.78], [-0.97, 3.82, 31.76], [-9.63, 6.36, 31.29], [-2.92, 6.54, 31.19], [-8.33, 3.89, 30.09], [-3.85, 1.88, 40.9], [-3.48, 4.81, 40.56], [-6.19, 4.46, 40.53], [-1.8, 2.89, 39.18], [-3.73, 4.43, 37.78], [-6.58, 4.21, 37.61], [-6.23, 7.01, 37.42], [-4.94, 2.55, 36.03], [-6.78, 4.19, 34.64], [-3.27, 1.02, 34.33], [-2.82, 3.71, 34.2], [-4.61, 5.38, 33.04], [-3.32, 0.83, 31.37], [-3.36, 3.15, 29.88], [-5.83, 3.5, 31.54], [-8.73, 0.19, 31.23]], "relaxed_positions_A": [[-3.62, 7.31, 7.1], [-3.62, 3.65, 7.58], [-1.21, 5.56, 8.2], [-3.62, 0.96, 8.67], [-1.2, 8.48, 9.3], [-1.2, 2.9, 10.18], [-3.62, 6.12, 10.55], [-3.62, 0.69, 11.64], [-1.21, 8.07, 12.29], [-3.62, 3.57, 12.34], [-1.21, 5.19, 13.05], [-1.21, 1.6, 14.08], [-3.62, 7.39, 14.36], [-3.62, 3.81, 15.4], [-1.21, 5.43, 16.1], [-3.62, 0.93, 16.15], [-1.21, 8.31, 16.85], [-1.21, 2.89, 17.89], [-3.62, 6.1, 18.17], [-3.62, 0.69, 19.2], [-1.21, 8.07, 19.91], [-3.62, 3.57, 19.96], [-1.21, 5.19, 20.66], [-1.21, 1.6, 21.7], [-3.62, 7.39, 21.98], [-3.62, 3.81, 23.01], [-1.21, 5.43, 23.71], [-3.64, 0.94, 23.89], [-1.21, 8.31, 24.36], [-1.33, 2.93, 25.56], [-3.57, 6.1, 25.86], [-3.64, 0.57, 27.24], [-1.13, 8.0, 27.27], [-3.65, 3.57, 27.44], [-1.29, 5.2, 28.7], [-0.82, 1.59, 29.32], [-8.44, 7.31, 7.1], [-8.44, 3.65, 7.58], [-6.03, 5.56, 8.2], [-8.44, 0.96, 8.67], [-6.03, 8.48, 9.3], [-6.03, 2.9, 10.18], [-8.44, 6.12, 10.55], [-8.44, 0.69, 11.64], [-6.03, 8.07, 12.29], [-8.44, 3.57, 12.34], [-6.03, 5.19, 13.05], [-6.03, 1.6, 14.08], [-8.44, 7.39, 14.36], [-8.44, 3.81, 15.4], [-6.03, 5.43, 16.1], [-8.44, 0.93, 16.15], [-6.03, 8.31, 16.85], [-6.03, 2.89, 17.89], [-8.44, 6.1, 18.17], [-8.44, 0.69, 19.2], [-6.03, 8.07, 19.91], [-8.44, 3.57, 19.96], [-6.03, 5.19, 20.66], [-6.03, 1.6, 21.7], [-8.44, 7.39, 21.98], [-8.44, 3.81, 23.01], [-6.03, 5.43, 23.71], [-8.42, 0.93, 23.61], [-6.02, 8.3, 24.44], [-5.95, 2.96, 25.56], [-8.48, 6.02, 25.92], [-8.49, 0.7, 26.5], [-6.25, 7.97, 27.5], [-8.48, 3.46, 27.57], [-5.87, 5.22, 28.79], [-6.58, 1.58, 29.19], [-7.01, 7.89, 40.94], [-6.64, 1.81, 40.6], [-9.35, 1.47, 40.57], [-4.96, 8.89, 39.22], [-6.89, 1.43, 37.82], [-0.09, 1.22, 37.65], [-9.38, 4.01, 37.46], [-8.1, 8.55, 36.08], [-0.29, 1.21, 34.64], [-6.4, 6.99, 34.53], [-6.23, 0.83, 34.47], [-8.14, 2.41, 32.77], [-6.74, 6.82, 31.71], [-5.98, 0.54, 31.86], [-8.71, 7.66, 29.01], [-4.8, 8.01, 29.66], [-0.58, 4.89, 40.94], [-0.21, 7.81, 40.6], [-2.92, 7.47, 40.57], [-8.18, 5.89, 39.22], [-0.46, 7.43, 37.82], [-3.31, 7.22, 37.65], [-2.95, 1.01, 37.46], [-1.67, 5.56, 36.08], [-3.47, 7.3, 34.72], [-9.51, 4.02, 34.61], [-9.31, 6.78, 34.2], [-1.43, 8.42, 32.79], [-0.96, 3.78, 31.79], [-9.56, 6.34, 31.37], [-2.89, 6.57, 31.21], [-8.31, 3.88, 30.14], [-3.79, 1.89, 40.94], [-3.42, 4.81, 40.6], [-6.13, 4.47, 40.57], [-1.75, 2.89, 39.22], [-3.67, 4.43, 37.82], [-6.52, 4.22, 37.65], [-6.17, 7.01, 37.46], [-4.89, 2.56, 36.08], [-6.71, 4.2, 34.65], [-3.22, 1.05, 34.37], [-2.76, 3.76, 34.21], [-4.6, 5.4, 33.03], [-3.35, 0.81, 31.4], [-3.42, 3.07, 29.9], [-5.82, 3.5, 31.57], [-8.74, 0.22, 31.25]], "largest_force_eV_per_A": 0.026}, "notes_on_the_results": {"warnings": ["Ca₂Ge's bare levels, and so the dipole, are those of its partly filled plane, and may be far from a real surface's. So may the line-up, where the crystals hardly bond.", "The joined cell has rearranged, moving an atom of Au in AuSn by 3.5 Å, and another search could end elsewhere.", "The crystals have begun to react or mix, and the values include that. These atoms have lost at least half of their shortest bonds to their own crystal, and are bonded to the other: 1 Sn of AuSn (from Au to Ge) and 1 Au of AuSn (from Au to Ge).", "Alone, the slab of AuSn has rearranged, moving an atom of Au by 3.0 Å. Its bare levels are that slab's, and the work is measured against it.", "In the joined cell, through much of the slab of AuSn, some distances between neighbours have changed by about 0.5 Å beyond any strain, so it may no longer have the structure that is named.", "The joined cell is the search's own, and wasn't started again from the lower bare film, so it may not be the lowest. A lower one would have a higher work, and could have another line-up and dipole.", "The comparison with measurements had each search's own bare slabs and joined cell, so it doesn't test a work that is found this way."]}, "run_times": ["structure search with the learned potential PET-MAD and D3 (120 atoms): 217 s on 16 vCPUs (Intel Xeon).", "r²SCAN+rVV10 potentials and edges of a bulk crystal in our DFT code (12 atoms): 6 s on 16 vCPUs (AMD EPYC).", "HSE06 band edges of a bulk crystal in our DFT code (12 atoms): 10 s on 16 vCPUs (AMD EPYC).", "r²SCAN+rVV10 relaxation of a slab in our DFT code, 5 runs (48 to 120 atoms): 81 to 447 s each on 16 vCPUs (Intel Xeon).", "r²SCAN+rVV10 single point of a slab in our DFT code, 2 runs (120 atoms): 243 to 276 s each on 60 vCPUs (AMD EPYC, Intel Xeon).", "r²SCAN+rVV10 single point of a slab in our DFT code, 3 runs (48 to 72 atoms): 56 to 199 s each on 16 vCPUs (Intel Xeon).", "r²SCAN+rVV10 relaxation of the film that starts from the table's slab in our DFT code (48 atoms): 148 s on 16 vCPUs (Intel Xeon).", "r²SCAN+rVV10 single point of the film that starts from the table's slab in our DFT code (48 atoms): 195 s on 16 vCPUs (Intel Xeon).", "HSE06 band edges of Ca₂Ge, at listed points and over the zone, in our DFT code (12 atoms): 16 s on 16 vCPUs (Intel Xeon)."]}